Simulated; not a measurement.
{"series": "Thermal ALD from RhCl3 and Si2H6", "what_changes": "the film or its face", "about": "These values are gathered from the members' own records, and the series may have further members that aren't given here. A pair of members is compared in the methods that have both. The methods disagree on it if two put it in opposite orders, each by more than any stated margin, and it's otherwise too close to tell if one is within that margin. Signs are counted likewise. A percentage is null where the mean size is within the margin. Agreement between methods doesn't show that they're right.", "quantities": [{"quantity": "the lowest temperature at which the film grows, limited or not, in K"}, {"quantity": "the lowest temperature at which the precursor by itself goes on depositing its metal, or a carbide, nitride, oxide or phosphide of it, in K", "methods_and_checks": ["Our own mean-field simulations of thermal ALD on one face of the film, every 25 °C from 50 to 650 °C, with rate constants from plane-wave DFT: rev-vdW-DF2's structures and vibrations, and each functional's single points. Doses are 10 Pa of the precursor for 2 s and 100 Pa of each co-reactant for 10 s. optB88-vdW is close kin to rev-vdW-DF2, and RPBE has no dispersion, which can give a molecule a false barrier to landing. The model has only the film's own surface and buries free carbon only where a quantity says so, so it can miss the decomposition that ends a real window. It assumes that by-products never return, so that an uphill cycle can run, that a dose of Si or B limits itself, and that just one layer of a compound film can react in a cycle, and mixes freely. It also assumes that H and a co-reactant's own species don't crowd the precursor's, though in DFT's layers they do. Many windows rest on that, so a note gives rev-vdW-DF2's value with shared crowding where it differs. Each cycle has its own list of steps, whose choice can change a carbon-bearing precursor's growth hundreds of times, and decide whether there is any. A full layer can jam, since a step's products need their whole size in it, which can give a false lack of growth. Growth can be very sensitive to those sizes: making one residue 7% smaller cut one cycle's a hundredfold, and giving fragments that differ only in H their own sizes, in place of one, moved some onsets by over 200 K, in several functionals alike. Growth counts as the film's where it's near its composition, the precursor doesn't go on depositing with its residues, and no one foreign solid stays favoured, with over one atom a nm² of its foreign elements on the face, through all the doses (in unlimited growth, the precursor's) of the last cycle, or of most of the last ones where they swing. One usually is after some dose, so a real film may be impure. Growth doesn't count as self-limited where a longer dose of the precursor, or of a co-reactant with Al or Zn, was found to raise the deposit steeply, to several layers. All four functionals put every checked deposition from a halide, a carbonyl or RuO4 too far uphill, by about half of its enthalpy's mean size, so a lack of growth, or etching, may be false even where they agree. This model missed our pass mark against published processes (70% of each outcome right, and temperatures within 50 K, better than guessing their median and 75% in order). So did an earlier version, whose cases guided its changes. It ran at its own doses, on flat faces, and is fitted to no case, but wasn't built blind to any. Growth counted, self-limited or not, at any temperature that the paper tried, unless one foreign solid stayed favoured. The figures are rev-vdW-DF2's. Its new cases are too few for a pass. Of 6 processes that grew the metal, it grew it in 3, but all of those are just old cases with one more dose. In 6 that grew an oxide or a nitride, it grew no metal, but nothing else either. For 7 precursors, its temperatures of decomposition were a mean 219 K from the published ones (42% of the absolute temperature; +162 K with its sign), or 120 K (23%; +40 K) if their carbon can become graphite, against 85 K for guessing their median. Many of the published ones are only upper bounds, and one is disputed. On the old cases, which are no test of the changes, it grew the metal in 19 of the 24 that did (RPBE in 4, and rev-vdW-DF2 in 2 if every adsorbate crowds every other), and wrongly in 3 of the 11 that didn't. It was off by 78 K (16%; +58 K) in 18 lowest reported temperatures of growth, against 47 K for guessing, and by 267 K (50%; +255 K) in 8 of decomposition, or 126 K (24%; +37 K) with graphite, against 86 K. Temperatures outside 50 to 650 °C count as those ends, and without graphite 9 of the 15 precursors didn't decompose below 650 °C. Most of the processes that grew the metal burn the ligands of Ru, Rh or Ir, and none confirms the model's growth from a chloride, or of a silicide or an aluminide. The model also missed our pass mark on published processes for Co, Cu, Ni, Pt, W and four nitrides, with no silicide or aluminide among them. They were listed beforehand, but the model was then changed after runs on closely related cycles, and a few weren't calculated. In rev-vdW-DF2 it grew the metal in 13 of 15 that did (7 if every adsorbate crowds every other, and 4 in RPBE), though two of those were only a Cu precursor's own decomposition. The count stayed at 13 until more of nitrogen's steps were added, which made it 14, but that came after these results had been seen, so the gain is no test. It grew the metal in just 2 of 12 more that had been set aside as poorer tests. It grew a conducting nitride in 2 of 10 that did, and only from 450 °C. Of 28 that gave an oxide, another nitride or nothing, it wrongly grew the conductor in 11 (4 with that crowding), and nothing in 14. With O₂ or O₃ as the only co-reactant, all 12 processes of Co, Cu, Ni and W really gave oxides, but it gave the metal in 7. It was off by a mean 122 K (23% of the absolute temperature; +89 K with its sign) in 11 lowest reported temperatures of growth, most of all on the nitrides, against 79 K for guessing their median. In 11 temperatures of decomposition, many only bounds and none on Cu or Ni, it was off by 264 K (51%; +264 K), or 135 K (26%; +84 K) with graphite, against 66 K. Those figures count as 650 °C the 2 that didn't grow below that, and the 7 that didn't decompose (1 with graphite)."], "members": [{"member": "MnP-type RhSi(011)", "note": "Any metal from the precursor by itself grows at this compound face's rates, though it would soon cover the face, so such growth may be false. In rev-vdW-DF2, if it is as volatile as RhI3, RhCl3's dose is over 10,000 times its vapour pressure at 50 to 575 °C, so it would probably just condense there. The model doesn't let it, so any growth there may be false. Near or below the simulated amounts of Cl*, DFT's layers rebuild the face or react, so their saturation is unsure, and a real face may go on reacting.", "rev-vdW-DF2": 423.0, "r²SCAN+rVV10": 498.0, "optB88-vdW": 423.0, "RPBE": 348.0}, {"member": "Rh(111)", "note": "In rev-vdW-DF2, if it is as volatile as RhI3, RhCl3's dose is over 10,000 times its vapour pressure at 50 to 575 °C, so it would probably just condense there. The model doesn't let it, so any growth there may be false.", "rev-vdW-DF2": 523.0, "r²SCAN+rVV10": 573.0, "optB88-vdW": 523.0, "RPBE": 423.0}]}, {"quantity": "the width of the film's window of self-limited growth up to 400 °C, in K (25 for each temperature in it)"}]}